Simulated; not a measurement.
{"formula": "Ti6Rh2N", "space_group": "P2_1/c", "property": "Bader charges", "method": {"name": "r²SCAN, with Bader's analysis of the density", "program": "our DFT code", "known_error": "In our tests on over 100 crystals, our DFT code's and VASP's mean charges of an element differed by 0.01 e in the median, and by about 0.3 e at most, in perchlorates, where our DFT code's match a calculation with all the electrons."}, "notes": ["A Bader charge is not an oxidation state: in a salt it's usually smaller, and in an alloy it also counts how the atoms share the space.", "Our own script averages the atoms' charges, and gives any maximum of the density on a bond between two like atoms of a non-metal or metalloid to those atoms.", "Electrons between the atoms, as in an electride, count as an atom's unless the density has a maximum there."], "caution": "The crystal's structure or ground state is in some doubt; see the notes after the results.", "structure": {"cell": {"a": 5.749, "b": 5.738, "c": 9.926, "beta": 125.21}, "sites": [["Ti", "4e", 0.1704, 0.0043, 0.2483], ["Ti", "4e", 0.2767, 0.739, 0.0428], ["Ti", "4e", 0.3054, 0.2338, 0.0413], ["Rh", "4e", 0.2534, 0.0073, 0.7523], ["N", "2a", 0, 0, 0]], "relaxed_in": "r²SCAN", "starting_structure": "a guess, made by putting other elements into a known structure and scaling its cell"}, "values": {"mean_charges_e": {"Ti": 1.17, "Rh": -2.49, "N": -1.94}, "mean_basin_volumes_Å3": {"Ti": 11.5, "Rh": 26.6, "N": 11.0}, "electrons_outside_the_atoms_per_formula_unit": 0.11}, "ground_state": {"method": "r²SCAN", "program": "our DFT code", "energy_above_hull_meV_per_atom": 120, "magnetic_order": "none"}, "notes_on_the_results": {"notes": ["The density has maxima away from the nuclei, whose 0.11 electrons per formula unit belong to no atom.", "The remaining notes are on the crystal's structure and ground state.", "The crystal's relaxation moved far from the starting structure."]}, "run_times": {"this_property": ["Our DFT code, r²SCAN single point with Bader charges (18 atoms, 350 k-points): 34 s on 16 vCPUs (AMD EPYC)."]}}